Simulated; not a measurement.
{"series": "Adsorption of SiH2I2 on bixbyite In₂O₃(111)", "what_changes": "how the surface is ended", "about": "These values are gathered from the members' own records, and the series may have further members that aren't given here. A pair of members is compared in the methods that have both. The methods disagree on it if two put it in opposite orders, each by more than any stated margin, and it's otherwise too close to tell if one is within that margin. Signs are counted likewise. A percentage is null where the mean size is within the margin. Agreement between methods doesn't show that they're right.", "quantities": [{"quantity": "adsorption energy, in eV", "methods_and_checks": ["Plane-wave PAW DFT, with one adsorbate in a periodic slab's cell. A learned potential proposed the poses, r²SCAN+rVV10 relaxed the best, and the other functionals took its lowest structure, which they relaxed again on metals and left as it was elsewhere, so another form may be lower in them. Each value is for the lowest structure found in which the adsorbate stays whole, counted from the clean slab and the free adsorbate, and is negative for binding. A member that reacted in every start, or in effect in its lowest structure, is missing. Reactions weren't searched for and no barrier was calculated, so a member with no remark on a lower product may be only metastable too. Members can also differ in their cell, as each one's coverage shows, and unlike surfaces in their slab's thickness and in how fully they're ended."], "members": [{"member": "bare bixbyite In₂O₃(111)", "note": "0.6 per nm²; Si bonded to the surface's O at 1.71 Å; the search also met a lower product of a reaction, at -3.82 eV in r²SCAN+rVV10; its class is unchecked against measurements", "r²SCAN+rVV10": -1.15, "rev-vdW-DF2": -0.78, "RPBE-D3": -0.67, "HSE06-D3": -1.42, "ωB97M-V": -1.05}, {"member": "fluorinated bixbyite In₂O₃(111), with 3.4 bridging F per nm²", "note": "0.6 per nm²; Si bonded to the surface's F at 1.61 Å, with 1 I–Si bond much stretched, with 1 In–F bond of the slab opened; the search also met a lower product of a reaction, at -2.57 eV in r²SCAN+rVV10; its class is unchecked against measurements; its own record has a doubt", "r²SCAN+rVV10": -1.91, "rev-vdW-DF2": -1.54, "RPBE-D3": -1.36, "HSE06-D3": -2.16, "ωB97M-V": -1.9}, {"member": "hydroxylated bixbyite In₂O₃(111), with 3.4 bridging OH per nm²", "note": "0.6 per nm²; Si bonded to the surface's O at 1.76 Å; the search also met a lower product of a reaction, at -3.79 eV in r²SCAN+rVV10; its class is unchecked against measurements", "r²SCAN+rVV10": -1.43, "rev-vdW-DF2": -1.1, "RPBE-D3": -0.98, "HSE06-D3": -1.7, "ωB97M-V": -1.47}], "agreement": {"margin": 0.05, "all methods": {"on_each_member's_sign": {"agree": 3, "disagree": 0}, "on_each_pair's_order": {"agree": 3, "disagree": 0}}, "rev-vdW-DF2 against r²SCAN+rVV10": {"on_each_member's_sign": {"agree": 3, "disagree": 0}, "on_each_pair's_order": {"agree": 3, "disagree": 0}, "mean_difference": 0.357, "mean_absolute_difference_as_percent_of_the_mean_size": 23.8, "mean_absolute_difference_in_changes_between_members_as_percent_of_their_mean_size": 5.3}, "RPBE-D3 against r²SCAN+rVV10": {"on_each_member's_sign": {"agree": 3, "disagree": 0}, "on_each_pair's_order": {"agree": 3, "disagree": 0}, "mean_difference": 0.493, "mean_absolute_difference_as_percent_of_the_mean_size": 33.0, "mean_absolute_difference_in_changes_between_members_as_percent_of_their_mean_size": 13.2}, "HSE06-D3 against r²SCAN+rVV10": {"on_each_member's_sign": {"agree": 3, "disagree": 0}, "on_each_pair's_order": {"agree": 3, "disagree": 0}, "mean_difference": -0.263, "mean_absolute_difference_as_percent_of_the_mean_size": 17.6, "mean_absolute_difference_in_changes_between_members_as_percent_of_their_mean_size": 2.6}, "ωB97M-V against r²SCAN+rVV10": {"on_each_member's_sign": {"agree": 3, "disagree": 0}, "on_each_pair's_order": {"agree": 3, "disagree": 0}, "mean_difference": 0.0233, "mean_absolute_difference_as_percent_of_the_mean_size": 3.3, "mean_absolute_difference_in_changes_between_members_as_percent_of_their_mean_size": 18.4}}}]}